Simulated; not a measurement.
{"material": "P4/mmm K₂PdCl₄(111) on P4/nmm BiOBr(001)", "family": "junctions of semiconductors and insulators", "design": {"substrate": "BiOBr", "film": "K2PdCl4", "fit": 1}, "method": "One abrupt interface between two stoichiometric slabs in vacuum, at 0 K, with the film strained to the substrate. Indices are on the axes of each space group's standard setting. Each crystal was relaxed beforehand in r²SCAN+rVV10 in VASP. The learned potential PET-MAD ranked its faces and endings, and with D3 chose the arrangement, and but for magnetic metals and some other magnets set the film's thinning and inner displacements and each slab's far face, which DFT holds as they are. r²SCAN+rVV10 in our DFT code (PAW, 480 eV, dipole correction) relaxed up to 6 Å on each side of the interface, and the same atoms of each slab alone, for up to three pairs of endings. The values are those of the pair with the highest work of separation less the cost of its two cuts, which is the potential's less what the bare slabs gain in DFT. Band edges are those of the unstrained bulk crystals in HSE06, plus any spin–orbit shift, lined up by the atoms' potentials in each slab's middle, and followed to the interface along any field there. The spin–orbit shifts of BiOBr are HSE06's own, on that build. They're how far the whole zone's edges move, against the mean potential, when the coupling is turned on. The spin–orbit shifts of K₂PdCl₄ are from r²SCAN in VASP.", "check_against_measurements": {"summary": "The valence offsets were compared with published measurements on 103 pairs, whatever face was measured, and the conduction offsets on 40, many of them derived from measured gaps. They were 0.91 and 0.93 eV off (root mean square). Half of the valence offsets were within 0.38 eV, but 19 missed by over 1 eV, and the worst by 3.9 eV. Sorted afterwards, those with a face that is said to be made neutral by a partly filled plane, or with a warning of a field, did no better than predicting no change, and those with a gap of over 6 eV were about 1.2 eV off. The work and the dipole are unchecked. About a fifth of the library was added after this comparison: most of its magnets, ordered alloys and semimetals, every crystal of over 24 atoms, and those with Pr, Nd or a noble gas.", "properties": {"valence offset": {"bar": "missed, with a mean error in a change of 0.92 eV, against a bar of 0.35 and 1.76 for predicting no change", "least_change_taken_as_resolved": "0.95 eV"}, "conduction offset": {"bar": "missed, with a mean error in a change of 0.70 eV, against a bar of 0.35 and 1.42 for predicting no change", "least_change_taken_as_resolved": "0.95 eV"}}}, "warnings": ["Nothing tests how far the two crystals would react in time, or whether this interface could be grown. Other faces, endings or oxygen contents can give very different values."], "caution": "Some of these results are doubtful; see the notes after them.", "substrate": {"formula": "BiOBr", "space_group": "P4/nmm", "lattice_lengths_A": [3.926, 3.926, 8.146], "face": "(001)", "cells_in_the_ending": 1, "outer_planes_before_relaxing": "Br, Bi at 1.5 Å, O₂ at 2.8 Å", "on_the_relaxed_bare_face": "each element's outermost atom lies at a depth of 0.0 Å for Br, 1.6 Å for Bi and 2.8 Å for O", "hse06_gap_eV": 2.68, "r2scan_rvv10_gap_without_spin_orbit_coupling_eV": 2.52, "spin_orbit_coupling_included": true, "bare_ionisation_energy_eV": 7.82, "bare_electron_affinity_eV": 5.14}, "film": {"formula": "K2PdCl4", "space_group": "P4/mmm", "lattice_lengths_A": [7.004, 7.004, 4.011], "face": "(111)", "cells_in_the_ending": 1, "outer_planes_before_relaxing": "Cl, K₂PdCl₂ at 1.5 Å, Cl₂ at 3.0 Å (the cut goes through a plane of Cl₂, and leaves it partly filled, with Cl)", "on_the_relaxed_bare_face": "each element's outermost atom lies at a depth of 0.0 Å for Cl, 1.4 Å for Pd and 1.5 Å for K", "note": "The lattice lengths are the unstrained crystal's, and the bare levels the strained film's.", "hse06_gap_eV": 3.05, "r2scan_rvv10_gap_without_spin_orbit_coupling_eV": 1.65, "spin_orbit_coupling_included": true, "bare_ionisation_energy_eV": 7.18, "bare_electron_affinity_eV": 4.13}, "fit": "2 cells of K₂PdCl₄(111) on 8 of BiOBr(001), with [01-1] along [100], in 123.3 Å² and 228 atoms; the film is strained by +0.4% and −2.7% in the plane and +1.0% along its normal", "values": {"valence_offset_eV": 0.67, "conduction_offset_eV": 1.04, "work_of_separation_J_per_m2": 0.17, "shortest_distance_across_A": 3.27, "interface_dipole_eV": 0.02, "alignment": "staggered (type II), with the lower conduction edge in BiOBr and the higher valence edge in K₂PdCl₄"}, "standard_errors": {}, "definitions": {"valence_offset_eV": "The film's valence edge less the substrate's.", "conduction_offset_eV": "The film's conduction edge less the substrate's.", "work_of_separation_J_per_m2": "The energy to part the interface into two relaxed slabs, with the film still strained.", "shortest_distance_across_A": "The shortest distance between an atom of the substrate and one of the film.", "interface_dipole_eV": "How far joining raises the film's levels against the substrate's, from where a common vacuum level puts them."}, "search": ["the learned potential PET-MAD, with D3's dispersion, relaxed 32 placings, and has a work of separation of 0.20 J/m² for this one", "BiOBr ends, before relaxing and in one cell of its face, in Br, Bi at 1.5 Å, O₂ at 2.8 Å", "K₂PdCl₄ ends, before relaxing and in one cell of its face, in Cl, K₂PdCl₂ at 1.5 Å, Cl₂ at 3.0 Å (the cut goes through a plane of Cl₂, and leaves it partly filled, with Cl)"], "other_endings": [], "bonding": "shortest distance across 3.27 Å (Cl–Br, the film's atom first); contacts within 1.17 times their covalent radii and 0.7 Å of both atoms' shortest: K–Br 2.4 per nm² at 3.53–3.64 Å", "structure": {"cell_A": [[-7.851, 0.0, 0.0], [-3.926, -15.703, 0.0], [0.0, 0.0, 56.0]], "symbols": "Br Bi O O Bi Br Br Bi O O Bi Br Br Bi O O Bi Br Br Bi O O Bi Br Br Bi O O Bi Br Br Bi O O Bi Br Br Bi O O Bi Br Br Bi O O Bi Br Br Bi O O Bi Br Br Bi O O Bi Br Br Bi O O Bi Br Br Bi O O Bi Br Br Bi O O Bi Br Br Bi O O Bi Br Br Bi O O Bi Br Br Bi O O Bi Br Br Bi O O Bi Br Br Bi O O Bi Br Br Bi O O Bi Br Br Bi O O Bi Br Br Bi O O Bi Br Br Bi O O Bi Br Br Bi O O Bi Br Br Bi O O Bi Br Cl K K Pd Cl Cl Cl Cl K K Pd Cl Cl Cl Cl K K Pd Cl Cl Cl Cl K K Pd Cl Cl Cl Cl K K Pd Cl Cl Cl Cl K K Pd Cl Cl Cl Cl K K Pd Cl Cl Cl Cl K K Pd Cl Cl Cl Cl K K Pd Cl Cl Cl Cl K K Pd Cl Cl Cl Cl K K Pd Cl Cl Cl Cl K K Pd Cl Cl Cl", "substrate_atoms": 144, "positions_from_the_learned_potential_A": [[-5.89, -11.77, 6.75], [-7.86, -9.82, 8.34], [-7.85, -11.77, 9.58], [-5.89, -9.81, 9.58], [-5.89, -11.77, 10.83], [-7.85, -9.81, 12.37], [-5.89, -11.78, 14.92], [-7.85, -9.81, 16.47], [-7.85, -11.78, 17.72], [-5.89, -9.81, 17.72], [-5.89, -11.78, 18.97], [-7.85, -9.81, 20.52], [-5.89, -11.78, 23.07], [-7.85, -9.82, 24.61], [-7.86, -11.78, 25.87], [-5.89, -9.83, 25.87], [-5.89, -11.79, 27.12], [-7.95, -9.73, 28.61], [-5.89, -7.85, 6.75], [-7.86, -5.89, 8.34], [-7.85, -7.85, 9.58], [-5.89, -5.89, 9.58], [-5.89, -7.85, 10.83], [-7.85, -5.89, 12.37], [-5.89, -7.85, 14.92], [-7.85, -5.89, 16.47], [-7.85, -7.85, 17.72], [-5.89, -5.89, 17.72], [-5.89, -7.85, 18.97], [-7.85, -5.89, 20.52], [-5.89, -7.85, 23.07], [-7.85, -5.89, 24.6], [-7.84, -7.84, 25.84], [-5.88, -5.88, 25.87], [-5.89, -7.84, 27.09], [-7.82, -5.89, 28.71], [-5.89, -3.92, 6.75], [-7.86, -1.96, 8.34], [-7.85, -3.92, 9.58], [-5.89, -1.96, 9.58], [-5.89, -3.92, 10.83], [-7.85, -1.96, 12.37], [-5.89, -3.93, 14.92], [-7.85, -1.96, 16.47], [-7.85, -3.93, 17.72], [-5.89, -1.96, 17.72], [-5.89, -3.93, 18.97], [-7.85, -1.96, 20.52], [-5.89, -3.93, 23.07], [-7.85, -1.97, 24.6], [-7.84, -3.92, 25.88], [-5.89, -1.98, 25.86], [-5.88, -3.92, 27.1], [-7.85, -1.94, 28.74], [-9.82, -11.77, 6.75], [-3.93, -9.82, 8.34], [-3.93, -11.77, 9.58], [-9.82, -9.81, 9.58], [-9.82, -11.77, 10.83], [-3.93, -9.81, 12.37], [-9.81, -11.78, 14.92], [-3.93, -9.81, 16.47], [-3.93, -11.78, 17.72], [-9.81, -9.81, 17.72], [-9.81, -11.78, 18.97], [-3.93, -9.81, 20.52], [-9.81, -11.78, 23.07], [-3.94, -9.81, 24.61], [-3.94, -11.78, 25.88], [-9.83, -9.83, 25.84], [-9.83, -11.77, 27.08], [-3.9, -9.79, 28.72], [-1.97, -7.85, 6.75], [-3.93, -5.89, 8.34], [-3.93, -7.85, 9.58], [-1.97, -5.89, 9.58], [-1.97, -7.85, 10.83], [-3.93, -5.89, 12.37], [-1.96, -7.85, 14.92], [-3.93, -5.89, 16.47], [-3.93, -7.85, 17.72], [-1.96, -5.89, 17.72], [-1.96, -7.85, 18.97], [-3.93, -5.89, 20.52], [-1.96, -7.85, 23.07], [-3.92, -5.88, 24.61], [-3.94, -7.86, 25.84], [-1.95, -5.87, 25.84], [-1.96, -7.85, 27.08], [-3.86, -5.99, 28.63], [-1.97, -3.92, 6.75], [-3.93, -1.96, 8.34], [-3.93, -3.92, 9.58], [-1.97, -1.96, 9.58], [-1.97, -3.92, 10.83], [-3.93, -1.96, 12.37], [-1.96, -3.93, 14.92], [-3.93, -1.96, 16.47], [-3.93, -3.93, 17.72], [-1.96, -1.96, 17.72], [-1.96, -3.93, 18.97], [-3.93, -1.96, 20.52], [-1.96, -3.93, 23.07], [-3.93, -1.97, 24.61], [-3.92, -3.93, 25.87], [-1.95, -1.98, 25.85], [-1.95, -3.93, 27.1], [-3.84, -1.87, 28.59], [-5.89, -15.7, 6.75], [-7.86, -13.74, 8.34], [-7.85, -15.7, 9.58], [-5.89, -13.74, 9.58], [-5.89, -15.7, 10.83], [-7.85, -13.74, 12.37], [-1.96, 0.0, 14.92], [-7.85, -13.74, 16.47], [-3.93, 0.0, 17.72], [-5.89, -13.74, 17.72], [-1.96, 0.0, 18.97], [-7.85, -13.74, 20.52], [-1.96, 0.0, 23.07], [-7.86, -13.73, 24.6], [-7.85, -15.7, 25.83], [-5.9, -13.72, 25.86], [-1.97, -0.01, 27.07], [-7.92, -13.82, 28.66], [-9.82, -15.7, 6.75], [-3.93, -13.74, 8.34], [-3.93, -15.7, 9.58], [-9.82, -13.74, 9.58], [-9.82, -15.7, 10.83], [-3.93, -13.74, 12.37], [-5.89, 0.0, 14.92], [-3.93, -13.74, 16.47], [0.0, 0.0, 17.72], [-9.81, -13.74, 17.72], [-5.89, 0.0, 18.97], [-3.93, -13.74, 20.52], [-5.89, 0.0, 23.07], [-3.94, -13.74, 24.6], [-7.85, -0.0, 25.83], [-9.82, -13.73, 25.84], [-9.81, -15.69, 27.08], [-3.94, -13.78, 28.68], [-3.65, -9.34, 49.25], [-9.11, -10.42, 47.74], [-4.08, -6.66, 47.75], [-5.06, -10.48, 47.81], [-6.48, -8.65, 47.79], [-1.72, -4.5, 47.86], [-4.58, -3.8, 46.45], [-9.59, -7.8, 46.07], [-7.08, -8.94, 44.64], [-2.19, -4.98, 44.65], [-3.16, -8.92, 44.62], [-4.56, -7.07, 44.62], [-7.65, -2.92, 44.63], [-4.58, -10.03, 43.17], [-7.66, -6.26, 42.95], [-5.15, -7.36, 41.48], [-8.1, -3.44, 41.49], [-9.07, -7.36, 41.48], [-2.63, -5.53, 41.49], [-7.67, -9.2, 41.48], [-2.64, -8.47, 40.02], [-5.72, -4.7, 39.8], [-3.21, -5.81, 38.34], [-8.11, -9.74, 38.34], [-7.13, -5.81, 38.34], [-8.54, -3.97, 38.34], [-5.72, -7.65, 38.33], [-8.55, -6.92, 36.87], [-3.77, -3.15, 36.65], [-1.32, -4.24, 35.16], [-6.14, -8.21, 35.15], [-5.22, -4.26, 35.22], [-8.51, -10.27, 35.14], [-3.82, -6.1, 35.21], [-6.66, -5.39, 33.8], [-3.63, -9.35, 33.45], [-7.35, -2.63, 32.1], [-4.26, -6.59, 32.04], [-5.07, -10.56, 32.08], [-6.5, -8.73, 31.97], [-2.0, -4.48, 32.01], [-5.02, -3.89, 30.93], [-1.69, -1.49, 49.25], [-7.14, -2.56, 47.74], [-6.04, -14.51, 47.75], [-3.1, -2.63, 47.81], [-4.52, -0.8, 47.79], [-3.68, -12.35, 47.86], [-6.54, -11.65, 46.45], [-11.55, -15.65, 46.07], [-5.12, -1.09, 44.64], [-4.15, -12.83, 44.65], [-1.2, -1.07, 44.62], [-6.52, -14.93, 44.62], [-9.62, -10.77, 44.63], [-2.62, -2.18, 43.17], [-9.62, -14.11, 42.95], [-7.11, -15.21, 41.48], [-10.06, -11.29, 41.49], [-11.04, -15.22, 41.48], [-4.6, -13.38, 41.49], [-5.7, -1.35, 41.48], [-0.67, -0.62, 40.02], [-7.68, -12.55, 39.8], [-5.17, -13.66, 38.34], [-6.15, -1.88, 38.34], [-9.09, -13.66, 38.34], [-10.5, -11.83, 38.34], [-7.69, -15.5, 38.33], [-10.51, -14.77, 36.87], [-5.74, -11.0, 36.65], [-3.2, -12.07, 35.19], [-4.24, -0.32, 35.19], [-7.12, -12.12, 35.17], [-6.63, -2.41, 35.22], [-5.73, -13.97, 35.2], [-8.51, -13.23, 33.71], [-1.94, -1.51, 33.45], [-9.0, -10.6, 31.94], [-6.16, -14.48, 31.99], [-3.46, -2.68, 32.13], [-4.82, -0.8, 32.11], [-3.68, -12.41, 32.17], [-6.45, -11.78, 30.72]], "relaxed_positions_A": [[-5.89, -11.77, 6.75], [-7.86, -9.82, 8.34], [-7.85, -11.77, 9.58], [-5.89, -9.81, 9.58], [-5.89, -11.77, 10.83], [-7.85, -9.81, 12.37], [-5.89, -11.78, 14.92], [-7.85, -9.81, 16.47], [-7.85, -11.78, 17.72], [-5.89, -9.81, 17.72], [-5.89, -11.78, 18.97], [-7.85, -9.81, 20.52], [-5.89, -11.78, 23.07], [-7.85, -9.82, 24.62], [-7.86, -11.78, 25.88], [-5.89, -9.83, 25.88], [-5.89, -11.79, 27.13], [-7.96, -9.73, 28.62], [-5.89, -7.85, 6.75], [-7.86, -5.89, 8.34], [-7.85, -7.85, 9.58], [-5.89, -5.89, 9.58], [-5.89, -7.85, 10.83], [-7.85, -5.89, 12.37], [-5.89, -7.85, 14.92], [-7.85, -5.89, 16.47], [-7.85, -7.85, 17.72], [-5.89, -5.89, 17.72], [-5.89, -7.85, 18.97], [-7.85, -5.89, 20.52], [-5.89, -7.85, 23.07], [-7.85, -5.89, 24.62], [-7.84, -7.85, 25.84], [-5.88, -5.88, 25.87], [-5.89, -7.84, 27.09], [-7.83, -5.9, 28.7], [-5.89, -3.92, 6.75], [-7.86, -1.96, 8.34], [-7.85, -3.92, 9.58], [-5.89, -1.96, 9.58], [-5.89, -3.92, 10.83], [-7.85, -1.96, 12.37], [-5.89, -3.93, 14.92], [-7.85, -1.96, 16.47], [-7.85, -3.93, 17.72], [-5.89, -1.96, 17.72], [-5.89, -3.93, 18.97], [-7.85, -1.96, 20.52], [-5.89, -3.93, 23.07], [-7.84, -1.96, 24.61], [-7.83, -3.92, 25.88], [-5.89, -1.98, 25.86], [-5.89, -3.92, 27.11], [-7.85, -1.95, 28.73], [-9.82, -11.77, 6.75], [-3.93, -9.82, 8.34], [-3.93, -11.77, 9.58], [-9.82, -9.81, 9.58], [-9.82, -11.77, 10.83], [-3.93, -9.81, 12.37], [-9.81, -11.78, 14.92], [-3.93, -9.81, 16.47], [-3.93, -11.78, 17.72], [-9.81, -9.81, 17.72], [-9.81, -11.78, 18.97], [-3.93, -9.81, 20.52], [-9.81, -11.78, 23.07], [-3.94, -9.81, 24.61], [-3.94, -11.78, 25.88], [-9.83, -9.83, 25.84], [-9.83, -11.77, 27.08], [-3.9, -9.8, 28.7], [-1.97, -7.85, 6.75], [-3.93, -5.89, 8.34], [-3.93, -7.85, 9.58], [-1.97, -5.89, 9.58], [-1.97, -7.85, 10.83], [-3.93, -5.89, 12.37], [-1.96, -7.85, 14.92], [-3.93, -5.89, 16.47], [-3.93, -7.85, 17.72], [-1.96, -5.89, 17.72], [-1.96, -7.85, 18.97], [-3.93, -5.89, 20.52], [-1.96, -7.85, 23.07], [-3.92, -5.89, 24.61], [-3.94, -7.86, 25.84], [-1.95, -5.87, 25.84], [-1.96, -7.86, 27.09], [-3.86, -5.99, 28.63], [-1.97, -3.92, 6.75], [-3.93, -1.96, 8.34], [-3.93, -3.92, 9.58], [-1.97, -1.96, 9.58], [-1.97, -3.92, 10.83], [-3.93, -1.96, 12.37], [-1.96, -3.93, 14.92], [-3.93, -1.96, 16.47], [-3.93, -3.93, 17.72], [-1.96, -1.96, 17.72], [-1.96, -3.93, 18.97], [-3.93, -1.96, 20.52], [-1.96, -3.93, 23.07], [-3.93, -1.97, 24.62], [-3.92, -3.93, 25.87], [-1.95, -1.98, 25.85], [-1.95, -3.93, 27.1], [-3.85, -1.88, 28.58], [-5.89, -15.7, 6.75], [-7.86, -13.74, 8.34], [-7.85, -15.7, 9.58], [-5.89, -13.74, 9.58], [-5.89, -15.7, 10.83], [-7.85, -13.74, 12.37], [-1.96, 0.0, 14.92], [-7.85, -13.74, 16.47], [-3.93, 0.0, 17.72], [-5.89, -13.74, 17.72], [-1.96, 0.0, 18.97], [-7.85, -13.74, 20.52], [-1.96, 0.0, 23.07], [-7.85, -13.73, 24.61], [-7.85, -15.7, 25.83], [-5.9, -13.72, 25.86], [-1.97, -0.01, 27.08], [-7.91, -13.82, 28.66], [-9.82, -15.7, 6.75], [-3.93, -13.74, 8.34], [-3.93, -15.7, 9.58], [-9.82, -13.74, 9.58], [-9.82, -15.7, 10.83], [-3.93, -13.74, 12.37], [-5.89, 0.0, 14.92], [-3.93, -13.74, 16.47], [0.0, 0.0, 17.72], [-9.81, -13.74, 17.72], [-5.89, 0.0, 18.97], [-3.93, -13.74, 20.52], [-5.89, 0.0, 23.07], [-3.94, -13.74, 24.62], [-7.85, -0.01, 25.84], [-9.82, -13.73, 25.85], [-9.81, -15.69, 27.09], [-3.94, -13.78, 28.68], [-3.65, -9.34, 49.26], [-9.1, -10.41, 47.74], [-4.08, -6.65, 47.76], [-5.06, -10.47, 47.82], [-6.48, -8.64, 47.79], [-1.72, -4.49, 47.86], [-4.58, -3.8, 46.45], [-9.59, -7.79, 46.08], [-7.08, -8.94, 44.64], [-2.19, -4.97, 44.66], [-3.16, -8.91, 44.62], [-4.56, -7.07, 44.63], [-7.65, -2.91, 44.63], [-4.58, -10.02, 43.17], [-7.66, -6.25, 42.96], [-5.15, -7.36, 41.49], [-8.09, -3.43, 41.49], [-9.07, -7.36, 41.49], [-2.63, -5.52, 41.49], [-7.66, -9.19, 41.49], [-2.63, -8.47, 40.03], [-5.71, -4.69, 39.81], [-3.2, -5.8, 38.34], [-8.11, -9.73, 38.34], [-7.13, -5.8, 38.34], [-8.54, -3.97, 38.35], [-5.72, -7.64, 38.34], [-8.54, -6.91, 36.88], [-3.77, -3.14, 36.66], [-1.31, -4.24, 35.19], [-6.14, -8.2, 35.17], [-5.22, -4.25, 35.23], [-8.51, -10.26, 35.16], [-3.82, -6.09, 35.22], [-6.67, -5.37, 33.81], [-3.64, -9.34, 33.47], [-7.35, -2.64, 32.16], [-4.27, -6.57, 32.09], [-5.07, -10.55, 32.1], [-6.5, -8.72, 32.0], [-2.02, -4.47, 32.03], [-5.05, -3.89, 30.93], [-1.69, -1.48, 49.26], [-7.14, -2.56, 47.74], [-6.04, -14.5, 47.76], [-3.1, -2.62, 47.82], [-4.52, -0.79, 47.79], [-3.68, -12.34, 47.86], [-6.54, -11.65, 46.45], [-11.55, -15.64, 46.08], [-5.11, -1.09, 44.64], [-4.15, -12.82, 44.66], [-1.19, -1.06, 44.62], [-6.52, -14.92, 44.63], [-9.61, -10.76, 44.63], [-2.62, -2.17, 43.17], [-9.62, -14.1, 42.96], [-7.11, -15.21, 41.49], [-10.06, -11.28, 41.49], [-11.03, -15.21, 41.49], [-4.59, -13.37, 41.49], [-5.7, -1.34, 41.49], [-0.67, -0.62, 40.03], [-7.68, -12.54, 39.81], [-5.17, -13.65, 38.34], [-6.15, -1.88, 38.34], [-9.09, -13.65, 38.34], [-10.5, -11.82, 38.35], [-7.68, -15.49, 38.34], [-10.51, -14.76, 36.88], [-5.73, -10.99, 36.66], [-3.19, -12.07, 35.22], [-4.25, -0.31, 35.2], [-7.11, -12.11, 35.19], [-6.63, -2.4, 35.23], [-5.72, -13.96, 35.21], [-8.51, -13.22, 33.72], [-1.97, -1.51, 33.45], [-8.98, -10.58, 32.02], [-6.16, -14.45, 32.06], [-3.49, -2.67, 32.13], [-4.84, -0.79, 32.09], [-3.66, -12.38, 32.17], [-6.44, -11.77, 30.74]], "largest_force_eV_per_A": 0.033}, "notes_on_the_results": {"warnings": ["K₂PdCl₄'s bare levels, and so the dipole, are those of its partly filled plane, and may be far from a real surface's. So may the line-up, where the crystals hardly bond.", "The comparison with measurements had no search of the whole zone, and took every spin–orbit shift from r²SCAN, so it doesn't test how the edges of BiOBr are found here."]}, "run_times": ["structure search with the learned potential PET-MAD and D3 (228 atoms): 392 s on 16 vCPUs (AMD EPYC).", "r²SCAN+rVV10 potentials and edges of a bulk crystal in our DFT code, 2 runs (6 to 7 atoms): 6 s each on 16 vCPUs (AMD EPYC, Intel Xeon).", "HSE06 band edges of a bulk crystal in our DFT code, 2 runs (6 to 7 atoms): 6 to 8 s each on 16 vCPUs (AMD EPYC).", "r²SCAN+rVV10 relaxation of a slab in our DFT code, 3 runs (84 to 228 atoms): 93 to 1,624 s each on 16 vCPUs (Intel Xeon).", "r²SCAN+rVV10 single point of a slab in our DFT code (228 atoms): 271 s on 60 vCPUs (Intel Xeon).", "r²SCAN+rVV10 single point of a slab in our DFT code, 2 runs (84 to 144 atoms): 88 to 163 s each on 16 vCPUs (Intel Xeon).", "HSE06 band edges of BiOBr, at listed points and over the zone, in our DFT code (6 atoms): 13 s on 16 vCPUs (AMD EPYC).", "HSE06 band edges of BiOBr over the zone, without and with spin–orbit coupling, each started from r²SCAN, in our DFT code (6 atoms): 175 s on 16 vCPUs (Intel Xeon).", "HSE06 band edges of K₂PdCl₄, at listed points and over the zone, in our DFT code (7 atoms): 13 s on 16 vCPUs (AMD EPYC)."]}